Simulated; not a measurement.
{"material": "Pm-3m VRh₃(100) on P4₂/nmc ZrO₂(001)", "family": "metals on semiconductors and insulators", "design": {"substrate": "ZrO2 P4_2/nmc", "film": "VRh3", "fit": 1}, "method": "One abrupt interface between two stoichiometric slabs in vacuum, at 0 K, with the film strained to the substrate. Indices are on the axes of each space group's standard setting. Each crystal was relaxed beforehand in r²SCAN+rVV10 in VASP. The learned potential PET-MAD ranked its faces and endings, and with D3 chose the arrangement, and but for magnetic metals and some other magnets set the film's thinning and inner displacements and each slab's far face, which DFT holds as they are. r²SCAN+rVV10 in our DFT code (PAW, 480 eV, dipole correction) relaxed up to 6 Å on each side of the interface, and the same atoms of each slab alone, for up to three pairs of endings. The values are those of the pair with the highest work of separation less the cost of its two cuts, which is the potential's less what the bare slabs gain in DFT. Band edges are those of the unstrained bulk crystals in HSE06, plus any spin–orbit shift from r²SCAN in VASP, lined up by the atoms' potentials in each slab's middle, and followed to the interface along any field there.", "check_against_measurements": {"summary": "The barriers were compared with published measurements on 249 pairs, whatever face was measured and with a pair's two barriers related by its measured gap, and were 0.45 eV off for electrons and 0.53 for holes (root mean square), with the largest misses on wide gaps. Their differences between two substrates under one metal beat predicting none, though for electrons only narrowly without the gaps of over 5 eV, but those between two metals on one substrate didn't: they were 0.44 eV off against 0.38, though 70% of those measured at 0.2 eV or more had the right sign. The works were compared with those of 62 pairs, mostly from liquid drops on ceramics or glass and then raised by 28% (the median by which the solid metals' calculated surface energies exceed their liquids' measured surface tensions), and were 0.76 J/m² too high on average, most of all on nitrides, SiC and diamond, and their differences were worse than predicting none (1.04 against 0.54 J/m²). The dipole is unchecked. Where two metals' barriers were calculated to differ by 0.65 eV or more, the measured difference was typically a third of that, so a ranking of metals is the calculation's, and may not hold in real contacts. The 25 electron barriers that were calculated at 0.6 eV or less, with 1.5 eV or more for holes, were 0.5 eV too low on average. About a fifth of the library was added after this comparison: most of its magnets, ordered alloys and semimetals, every crystal of over 24 atoms, and those with Pr, Nd or a noble gas. Eleven electron barriers with those metals, seven of them Cr's, were then 0.77 eV off, or 0.43 without Cr on BN, which was 2.2 eV too low. Three more were stopped unfinished.", "properties": {"electron barrier": {"bar": "missed, with an error in a change of substrate of 0.63 eV, against a bar of 0.40 and 1.31 for predicting no change", "least_change_taken_as_resolved": "0.65 eV"}, "hole barrier": {"bar": "missed, with an error in a change of substrate of 0.80 eV, against a bar of 0.40 and 1.71 for predicting no change", "least_change_taken_as_resolved": "0.8 eV"}}, "failed": {"a barrier's change between two metals on one substrate": "an error of 0.44 eV, against a bar of 0.40 and 0.38 for predicting no change", "work of separation": "an error in a change of 1.04 J/m², against a bar of 0.45 and 0.54 for predicting no change"}}, "known_limit": "Against measurements of liquid metals on crystals with a gap, this method's works of separation did worse than predicting no change. They are those of ideal, clean faces, and can be many times the measured ones, above all on diamond, SiC and nitrides.", "warnings": ["Nothing tests how far the two crystals would react in time, or whether this interface could be grown. Other faces, endings or oxygen contents can give very different values."], "substrate": {"formula": "ZrO2", "space_group": "P4_2/nmc", "lattice_lengths_A": [3.596, 3.596, 5.201], "face": "(001)", "cells_in_the_ending": 1, "outer_planes_before_relaxing": "O, Zr at 1.0 Å, O at 2.1 Å, O at 2.6 Å", "on_the_relaxed_bare_face": "each element's outermost atom lies at a depth of 0.0 Å for O and 0.9 Å for Zr", "hse06_gap_eV": 5.69, "r2scan_rvv10_gap_without_spin_orbit_coupling_eV": 4.58, "spin_orbit_coupling_included": true, "bare_ionisation_energy_eV": 8.89, "bare_electron_affinity_eV": 3.2}, "film": {"formula": "VRh3", "space_group": "Pm-3m", "lattice_lengths_A": [3.769, 3.769, 3.769], "face": "(100)", "cells_in_the_ending": 1, "outer_planes_before_relaxing": "VRh, Rh₂ at 1.9 Å", "on_the_relaxed_bare_face": "each element's outermost atom lies at a depth of 0.0 Å for Rh and 0.1 Å for V", "note": "The lattice lengths are the unstrained crystal's, and the bare levels the strained film's.", "bare_work_function_eV": 5.13}, "fit": "1 cell of VRh₃(100) on 1 of ZrO₂(001), with [001] along [100], in 12.9 Å² and 37 atoms; the film is strained by −4.6% and −4.6% in the plane and +4.1% along its normal", "values": {"electron_barrier_eV": 1.7, "hole_barrier_eV": 3.99, "work_of_separation_J_per_m2": 2.79, "shortest_distance_across_A": 1.84, "interface_dipole_eV": 0.23}, "standard_errors": {}, "definitions": {"electron_barrier_eV": "The substrate's conduction edge less the Fermi level.", "hole_barrier_eV": "The Fermi level less the substrate's valence edge.", "work_of_separation_J_per_m2": "The energy to part the interface into two relaxed slabs, with the film still strained.", "shortest_distance_across_A": "The shortest distance between an atom of the substrate and one of the film.", "interface_dipole_eV": "How far joining raises the film's levels against the substrate's, from where a common vacuum level puts them."}, "search": ["the learned potential PET-MAD, with D3's dispersion, relaxed 32 placings of 2 pairs of endings, and has a work of separation of 2.94 J/m² for this one", "ZrO₂ ends, before relaxing and in one cell of its face, in O, Zr at 1.0 Å, O at 2.1 Å, O at 2.6 Å", "VRh₃ ends, before relaxing and in one cell of its face, in VRh, Rh₂ at 1.9 Å"], "other_endings": ["in the same DFT with VRh₃ ending in Rh₂, VRh at 1.9 Å, which ranks 1.11 J/m² behind: electron barrier 1.41 eV, hole barrier 4.28 eV, dipole +0.15 eV and work of separation 1.68 J/m², with a bare work function of 4.76 eV for VRh₃ and Rh–O nearest across (its joined cell's furthest atom, of O, moved 0.14 Å)"], "bonding": "shortest distance across 1.84 Å (V–O, the film's atom first); contacts within 1.17 times their covalent radii and 0.7 Å of both atoms' shortest: V–O 7.7 per nm² at 1.84 Å, Rh–Zr 15.5 per nm² at 3.08–3.66 Å", "structure": {"cell_A": [[3.596, 0.0, 0.0], [0.0, 3.596, 0.0], [0.0, 0.0, 46.08]], "symbols": "O Zr O O Zr O O Zr O O Zr O O Zr O O Zr O O Zr O Rh Rh V Rh Rh Rh V Rh Rh Rh V Rh Rh Rh V Rh", "substrate_atoms": 21, "positions_from_the_learned_potential_A": [[1.78, 0.01, 6.57], [1.78, 1.8, 7.51], [3.58, 1.81, 8.45], [1.78, 0.01, 9.18], [3.58, 0.0, 10.15], [3.59, 1.8, 11.16], [1.8, 0.0, 11.76], [1.8, 1.8, 12.77], [0.0, 1.8, 13.81], [1.8, 0.0, 14.33], [0.0, 0.0, 15.37], [0.0, 1.8, 16.42], [1.8, 0.0, 16.93], [1.8, 1.8, 17.97], [0.0, 1.78, 19.03], [1.79, 3.58, 19.58], [0.01, 0.02, 20.57], [3.52, 1.81, 21.61], [1.71, 0.05, 22.22], [1.72, 1.83, 23.19], [3.52, 2.38, 24.02], [1.73, 2.32, 39.51], [3.53, 0.53, 39.51], [3.53, 2.32, 37.7], [1.73, 0.53, 37.63], [1.73, 2.32, 35.68], [3.53, 0.53, 35.68], [3.53, 2.32, 33.75], [1.73, 0.53, 33.75], [1.73, 2.32, 31.79], [3.53, 0.52, 31.79], [3.53, 2.32, 29.86], [1.73, 0.52, 29.85], [1.73, 2.33, 27.91], [3.53, 0.53, 27.92], [3.53, 2.3, 25.86], [1.73, 0.56, 25.98]], "relaxed_positions_A": [[1.78, 0.01, 6.57], [1.78, 1.8, 7.51], [3.58, 1.81, 8.45], [1.78, 0.01, 9.18], [3.58, 0.0, 10.15], [3.59, 1.8, 11.16], [1.8, 0.0, 11.76], [1.8, 1.8, 12.77], [0.0, 1.8, 13.81], [1.8, 0.0, 14.33], [0.0, 0.0, 15.37], [0.0, 1.8, 16.42], [1.8, 0.0, 16.93], [1.8, 1.8, 17.97], [-0.0, 1.79, 19.0], [1.79, 3.59, 19.56], [-0.0, 0.0, 20.58], [3.57, 1.8, 21.58], [1.76, 0.04, 22.21], [1.76, 1.82, 23.18], [3.56, 2.32, 24.02], [1.75, 2.34, 39.56], [3.55, 0.55, 39.55], [3.55, 2.34, 37.74], [1.75, 0.55, 37.67], [1.75, 2.34, 35.72], [3.55, 0.54, 35.72], [3.55, 2.34, 33.79], [1.75, 0.54, 33.8], [1.75, 2.34, 31.83], [3.55, 0.54, 31.83], [3.55, 2.35, 29.86], [1.75, 0.54, 29.89], [1.75, 2.35, 27.94], [3.55, 0.55, 27.93], [3.55, 2.33, 25.86], [1.75, 0.56, 25.99]], "largest_force_eV_per_A": 0.022}, "run_times": ["structure search with the learned potential PET-MAD and D3 (37 atoms): 153 s on 16 vCPUs (AMD EPYC).", "r²SCAN+rVV10 potentials and edges of a bulk crystal in our DFT code (6 atoms): 4 s on 16 vCPUs (AMD EPYC).", "HSE06 band edges of a bulk crystal in our DFT code (6 atoms): 6 s on 16 vCPUs (AMD EPYC).", "r²SCAN+rVV10 relaxation of a slab in our DFT code, 5 runs (16 to 37 atoms): 20 to 144 s each on 16 vCPUs (AMD EPYC, Intel Xeon).", "r²SCAN+rVV10 single point of a slab in our DFT code, 5 runs (16 to 37 atoms): 13 to 75 s each on 16 vCPUs (AMD EPYC, Intel Xeon)."]}